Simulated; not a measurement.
{"material": "I-42d MgSiAs₂(101) on F-43m TiCoSb(110)", "family": "junctions of semiconductors and insulators", "design": {"substrate": "TiCoSb", "film": "MgSiAs2", "fit": 1}, "method": "One abrupt interface between two stoichiometric slabs in vacuum, at 0 K, with the film strained to the substrate. Indices are on the axes of each space group's standard setting. Each crystal was relaxed beforehand in r²SCAN+rVV10 in VASP. The learned potential PET-MAD ranked its faces and endings, and with D3 chose the arrangement, and but for magnetic metals and some other magnets set the film's thinning and inner displacements and each slab's far face, which DFT holds as they are. r²SCAN+rVV10 in our DFT code (PAW, 480 eV, dipole correction) relaxed up to 6 Å on each side of the interface, and the same atoms of each slab alone, for up to three pairs of endings. The values are those of the pair with the highest work of separation less the cost of its two cuts, which is the potential's less what the bare slabs gain in DFT. That pair's bare film is then compared, by its shape, with a table, made once beforehand, of the substrates that this library's calculations relaxed for the same cut of its face. Here the most like of them lies clearly above the lowest in a cell that tiles this one, of those with no more paired anions. So the film is also started from that lowest slab, strained to fit, and relaxed and run in the same way as the search's. It ends 0.09 J/m² lower, so the work of separation, the film's bare levels and the dipole are that film's. The field that carries the film's band edges to the interface in the joined cell is still fitted with the search's own film. Band edges are those of the unstrained bulk crystals in HSE06, plus any spin–orbit shift, lined up by the atoms' potentials in each slab's middle, and followed to the interface along any field there. The spin–orbit shifts of TiCoSb and MgSiAs₂ are from r²SCAN in VASP.", "check_against_measurements": {"summary": "The valence offsets were compared with published measurements on 103 pairs, whatever face was measured, and the conduction offsets on 40, many of them derived from measured gaps. They were 0.91 and 0.93 eV off (root mean square). Half of the valence offsets were within 0.38 eV, but 19 missed by over 1 eV, and the worst by 3.9 eV. Sorted afterwards, those with a face that is said to be made neutral by a partly filled plane, or with a warning of a field, did no better than predicting no change, and those with a gap of over 6 eV were about 1.2 eV off. The work and the dipole are unchecked. About a fifth of the library was added after this comparison: most of its magnets, ordered alloys and semimetals, every crystal of over 24 atoms, and those with Pr, Nd or a noble gas.", "properties": {"valence offset": {"bar": "missed, with a mean error in a change of 0.92 eV, against a bar of 0.35 and 1.76 for predicting no change", "least_change_taken_as_resolved": "0.95 eV"}, "conduction offset": {"bar": "missed, with a mean error in a change of 0.70 eV, against a bar of 0.35 and 1.42 for predicting no change", "least_change_taken_as_resolved": "0.95 eV"}}}, "known_limit": "Our DFT code often warns that a k-mesh, which is shifted off Γ, lacks the crystal's symmetry. For 107 bulk crystals with that warning, the HSE06 gaps were within 0.1 eV of VASP's. Its effect on the slabs is untested.", "warnings": ["Nothing tests how far the two crystals would react in time, or whether this interface could be grown. Other faces, endings or oxygen contents can give very different values."], "caution": "Some of these results are doubtful; see the notes after them.", "substrate": {"formula": "TiCoSb", "space_group": "F-43m", "lattice_lengths_A": [5.84, 5.84, 5.84], "face": "(110)", "cells_in_the_ending": 1, "outer_planes_before_relaxing": "TiCoSb, TiCoSb at 2.1 Å", "on_the_relaxed_bare_face": "each element's outermost atom lies at a depth of 0.0 Å for Sb, 0.4 Å for Ti and 0.4 Å for Co", "hse06_gap_eV": 1.4, "r2scan_rvv10_gap_without_spin_orbit_coupling_eV": 1.21, "spin_orbit_coupling_included": true, "bare_ionisation_energy_eV": 4.84, "bare_electron_affinity_eV": 3.44}, "film": {"formula": "MgSiAs2", "space_group": "I-42d", "lattice_lengths_A": [5.901, 5.901, 10.67], "face": "(101)", "cells_in_the_ending": 2, "outer_planes_before_relaxing": "As, Mg₂ at 0.6 Å, As₂ at 1.5 Å, Si₂ at 1.9 Å", "on_the_relaxed_bare_face": "each element's outermost atom lies at a depth of 0.0 Å for As, 0.6 Å for Mg and 2.1 Å for Si", "note": "The lattice lengths are the unstrained crystal's, and the bare levels the strained film's.", "hse06_gap_eV": 1.76, "r2scan_rvv10_gap_without_spin_orbit_coupling_eV": 1.47, "spin_orbit_coupling_included": true, "bare_ionisation_energy_eV": 5.29, "bare_electron_affinity_eV": 3.54}, "fit": "2 cells of MgSiAs₂(101) on 3 of TiCoSb(110), with [010] along [001], in 72.3 Å² and 179 atoms; the film is strained by +1.6% and −1.0% in the plane and +0.1% along its normal", "values": {"valence_offset_eV": -0.36, "conduction_offset_eV": -0.0, "work_of_separation_J_per_m2": 1.63, "shortest_distance_across_A": 2.26, "interface_dipole_eV": 0.09, "alignment": "between types I and II, as the two conduction edges are nearly level"}, "standard_errors": {}, "definitions": {"valence_offset_eV": "The film's valence edge less the substrate's.", "conduction_offset_eV": "The film's conduction edge less the substrate's.", "work_of_separation_J_per_m2": "The energy to part the interface into two relaxed slabs, with the film still strained.", "shortest_distance_across_A": "The shortest distance between an atom of the substrate and one of the film.", "interface_dipole_eV": "How far joining raises the film's levels against the substrate's, from where a common vacuum level puts them."}, "search": ["the learned potential PET-MAD, with D3's dispersion, relaxed 32 placings of 2 pairs of endings, and has a work of separation of 1.92 J/m² for this one, against its own bare slabs", "TiCoSb ends, before relaxing and in one cell of its face, in TiCoSb, TiCoSb at 2.1 Å", "MgSiAs₂(101) is made neutral by a partly filled outer plane, and ends, before relaxing and in 2 cells of its face, in As, Mg₂ at 0.6 Å, As₂ at 1.5 Å, Si₂ at 1.9 Å"], "other_endings": ["with MgSiAs₂ ending in Mg, As at 0.6 Å, Mg at 1.3 Å, As₂ at 2.1 Å, the search's own cells rank 0.09 J/m² behind in the same DFT, and that pair was taken no further"], "bonding": "shortest distance across 2.26 Å (Si–Co, the film's atom first); contacts within 1.17 times their covalent radii and 0.7 Å of both atoms' shortest: Si–Co 1.4 per nm² at 2.26 Å, As–Co 2.8 per nm² at 2.32–2.39 Å, Si–Ti 1.4 per nm² at 2.49 Å, Mg–Co 2.8 per nm² at 2.58–2.91 Å, As–Ti 6.9 per nm² at 2.66–2.99 Å, Si–Sb 1.4 per nm² at 2.73 Å, Mg–Ti 1.4 per nm² at 2.80 Å, As–Sb 1.4 per nm² at 2.89 Å, Mg–Sb 4.1 per nm² at 3.14–3.23 Å", "structure": {"cell_A": [[0.0, 5.84, 0.0], [-12.387, 0.0, 0.0], [0.0, 0.0, 60.48]], "symbols": "Ti Co Sb Ti Co Sb Ti Co Sb Ti Co Sb Ti Co Sb Ti Co Sb Ti Co Sb Ti Co Sb Ti Co Sb Ti Co Sb Ti Co Sb Ti Co Sb Ti Co Sb Ti Co Sb Ti Co Sb Ti Co Sb Ti Co Sb Ti Co Sb Ti Co Sb Ti Co Sb Ti Co Sb Ti Co Sb Ti Co Sb Ti Co Sb Ti Co Sb Ti Co Sb Ti Co Sb Ti Co Sb Ti Co Sb Ti Co Sb Ti Co Sb Ti Co Sb Ti Co Sb As Mg Mg As As Si Si As As Si Si As As Mg Mg As As Mg Mg As As Si Si As As Si Si As As Mg Mg As As Mg Mg As As Si Si As As Si Si As As Mg Mg As As Mg Mg As As Si Si As As Si Si As As Mg Mg As As Mg Mg As As Si Si As As Si Si As As Mg Mg As", "substrate_atoms": 99, "positions_from_the_learned_potential_A": [[-8.26, 5.75, 7.01], [-6.2, 4.3, 7.05], [-8.26, 2.81, 6.7], [-6.19, 2.92, 8.86], [-8.26, 1.41, 8.93], [-6.2, 5.84, 8.97], [-8.26, 5.83, 11.0], [-6.2, 4.37, 11.02], [-8.26, 2.91, 10.97], [-6.19, 2.92, 13.04], [-8.26, 1.46, 13.04], [-6.19, 0.0, 13.04], [-8.26, 0.0, 15.11], [-6.19, 4.38, 15.11], [-8.26, 2.92, 15.11], [-6.19, 2.92, 17.17], [-8.26, 1.46, 17.17], [-6.19, 0.0, 17.17], [-8.26, 0.0, 19.23], [-6.19, 4.38, 19.23], [-8.26, 2.92, 19.23], [-6.19, 2.92, 21.3], [-8.26, 1.46, 21.3], [-6.19, 0.0, 21.3], [-8.24, 0.0, 23.33], [-6.18, 4.38, 23.38], [-8.26, 2.93, 23.33], [-6.26, 2.92, 25.41], [-8.25, 1.44, 25.34], [-6.19, 5.84, 25.45], [-8.35, 5.72, 27.32], [-6.27, 4.56, 27.7], [-8.27, 2.76, 27.52], [-4.13, 5.75, 7.01], [-2.07, 4.3, 7.05], [-4.13, 2.81, 6.7], [-2.06, 2.92, 8.86], [-4.13, 1.41, 8.93], [-2.07, 5.84, 8.97], [-4.13, 5.83, 11.0], [-2.07, 4.37, 11.02], [-4.13, 2.91, 10.97], [-2.06, 2.92, 13.04], [-4.13, 1.46, 13.04], [-2.06, 0.0, 13.04], [-4.13, 0.0, 15.11], [-2.06, 4.38, 15.11], [-4.13, 2.92, 15.11], [-2.06, 2.92, 17.17], [-4.13, 1.46, 17.17], [-2.06, 0.0, 17.17], [-4.13, 0.0, 19.23], [-2.06, 4.38, 19.23], [-4.13, 2.92, 19.23], [-2.06, 2.92, 21.3], [-4.13, 1.46, 21.3], [-2.06, 0.0, 21.3], [-4.13, 0.0, 23.36], [-2.08, 4.38, 23.37], [-4.13, 2.92, 23.36], [-2.02, 2.94, 25.39], [-4.16, 1.5, 25.49], [-2.08, 0.03, 25.42], [-4.25, 0.26, 27.65], [-1.98, 4.45, 27.45], [-4.14, 3.24, 27.28], [-0.0, 5.75, 7.01], [-10.33, 4.3, 7.05], [-0.0, 2.81, 6.7], [-10.32, 2.92, 8.86], [-0.0, 1.41, 8.93], [-10.32, 5.84, 8.97], [-12.39, 5.83, 11.0], [-10.32, 4.37, 11.02], [-0.0, 2.91, 10.97], [-10.32, 2.92, 13.04], [0.0, 1.46, 13.04], [-10.32, 0.0, 13.04], [0.0, 0.0, 15.11], [-10.32, 4.38, 15.11], [0.0, 2.92, 15.11], [-10.32, 2.92, 17.17], [0.0, 1.46, 17.17], [-10.32, 0.0, 17.17], [0.0, 0.0, 19.23], [-10.32, 4.38, 19.23], [0.0, 2.92, 19.23], [-10.32, 2.92, 21.3], [0.0, 1.46, 21.3], [-10.32, 0.0, 21.3], [-0.02, 0.0, 23.34], [-10.33, 4.36, 23.31], [-12.38, 2.92, 23.35], [-10.28, 2.91, 25.38], [-0.0, 1.46, 25.41], [-10.32, 0.0, 25.32], [-12.26, 5.76, 27.39], [-10.28, 4.36, 27.34], [-12.32, 2.91, 27.47], [-9.89, 5.75, 53.78], [-7.38, 0.51, 52.99], [-1.44, 2.83, 52.72], [-4.99, 5.17, 52.8], [-11.16, 1.93, 52.67], [-3.28, 0.96, 52.2], [-9.67, 3.95, 52.13], [-7.62, 2.73, 51.67], [-1.46, 5.28, 51.5], [-5.66, 3.88, 50.9], [-11.93, 0.66, 50.76], [-4.02, 2.26, 50.32], [-10.1, 5.17, 50.19], [-2.04, 3.71, 49.45], [-8.09, 0.99, 49.59], [-6.29, 5.02, 48.89], [-0.1, 2.04, 48.9], [-4.4, 0.81, 48.21], [-10.59, 3.73, 48.21], [-2.38, 5.21, 47.38], [-8.57, 2.29, 47.38], [-0.58, 0.82, 46.91], [-6.77, 3.74, 46.91], [-4.86, 2.5, 46.27], [-11.05, 5.42, 46.27], [-2.95, 3.74, 45.63], [-9.15, 0.82, 45.63], [-1.15, 2.29, 45.17], [-7.34, 5.21, 45.17], [-11.52, 3.74, 44.34], [-5.33, 0.82, 44.34], [-3.41, 5.0, 43.69], [-9.61, 2.08, 43.69], [-1.5, 0.81, 43.04], [-7.69, 3.73, 43.04], [-11.86, 5.21, 42.21], [-5.67, 2.29, 42.21], [-10.06, 0.82, 41.75], [-3.87, 3.74, 41.75], [-1.96, 2.5, 41.11], [-8.15, 5.42, 41.11], [-0.05, 3.74, 40.46], [-6.25, 0.82, 40.46], [-10.63, 2.29, 40.0], [-4.44, 5.21, 40.0], [-8.62, 3.74, 39.17], [-2.42, 0.82, 39.17], [-0.51, 5.0, 38.52], [-6.7, 2.08, 38.52], [-10.98, 0.81, 37.88], [-4.79, 3.73, 37.88], [-8.96, 5.21, 37.04], [-2.77, 2.29, 37.04], [-7.16, 0.82, 36.58], [-0.97, 3.74, 36.58], [-11.44, 2.5, 35.94], [-5.25, 5.42, 35.94], [-9.54, 3.74, 35.29], [-3.34, 0.82, 35.29], [-7.73, 2.29, 34.83], [-1.54, 5.21, 34.83], [-5.72, 3.74, 34.0], [-11.91, 0.82, 34.0], [-10.01, 5.02, 33.31], [-3.77, 2.14, 33.45], [-8.05, 0.8, 32.77], [-1.65, 3.47, 32.89], [-6.02, 5.16, 31.84], [-11.97, 2.37, 31.55], [-4.14, 0.66, 31.71], [-10.13, 3.88, 31.21], [-8.12, 2.74, 31.01], [-2.05, 5.52, 31.4], [-6.33, 3.86, 29.84], [-11.99, 1.21, 29.52], [-4.6, 2.03, 29.85], [-10.09, 5.5, 29.4], [-2.18, 3.25, 29.72], [-7.02, 0.79, 29.63], [-1.96, 0.28, 29.05]], "relaxed_positions_A": [[-8.26, 5.75, 7.01], [-6.2, 4.3, 7.05], [-8.26, 2.81, 6.7], [-6.19, 2.92, 8.86], [-8.26, 1.41, 8.93], [-6.2, 5.84, 8.97], [-8.26, 5.83, 11.0], [-6.2, 4.37, 11.02], [-8.26, 2.91, 10.97], [-6.19, 2.92, 13.04], [-8.26, 1.46, 13.04], [-6.19, 0.0, 13.04], [-8.26, 0.0, 15.11], [-6.19, 4.38, 15.11], [-8.26, 2.92, 15.11], [-6.19, 2.92, 17.17], [-8.26, 1.46, 17.17], [-6.19, 0.0, 17.17], [-8.26, 0.0, 19.23], [-6.19, 4.38, 19.23], [-8.26, 2.92, 19.23], [-6.19, 2.92, 21.3], [-8.26, 1.46, 21.3], [-6.19, 0.0, 21.3], [-8.24, -0.0, 23.35], [-6.19, 4.39, 23.39], [-8.26, 2.93, 23.33], [-6.26, 2.93, 25.42], [-8.25, 1.43, 25.35], [-6.17, 5.85, 25.48], [-8.34, 5.71, 27.34], [-6.26, 4.55, 27.73], [-8.25, 2.76, 27.53], [-4.13, 5.75, 7.01], [-2.07, 4.3, 7.05], [-4.13, 2.81, 6.7], [-2.06, 2.92, 8.86], [-4.13, 1.41, 8.93], [-2.07, 5.84, 8.97], [-4.13, 5.83, 11.0], [-2.07, 4.37, 11.02], [-4.13, 2.91, 10.97], [-2.06, 2.92, 13.04], [-4.13, 1.46, 13.04], [-2.06, 0.0, 13.04], [-4.13, 0.0, 15.11], [-2.06, 4.38, 15.11], [-4.13, 2.92, 15.11], [-2.06, 2.92, 17.17], [-4.13, 1.46, 17.17], [-2.06, 0.0, 17.17], [-4.13, 0.0, 19.23], [-2.06, 4.38, 19.23], [-4.13, 2.92, 19.23], [-2.06, 2.92, 21.3], [-4.13, 1.46, 21.3], [-2.06, 0.0, 21.3], [-4.13, 0.01, 23.38], [-2.07, 4.39, 23.38], [-4.13, 2.92, 23.37], [-2.01, 2.94, 25.43], [-4.15, 1.5, 25.47], [-2.08, 0.03, 25.45], [-4.24, 0.23, 27.71], [-2.0, 4.43, 27.48], [-4.14, 3.2, 27.3], [-0.0, 5.75, 7.01], [-10.33, 4.3, 7.05], [-0.0, 2.81, 6.7], [-10.32, 2.92, 8.86], [-0.0, 1.41, 8.93], [-10.32, 5.84, 8.97], [-12.39, 5.83, 11.0], [-10.32, 4.37, 11.02], [-0.0, 2.91, 10.97], [-10.32, 2.92, 13.04], [0.0, 1.46, 13.04], [-10.32, 0.0, 13.04], [0.0, 0.0, 15.11], [-10.32, 4.38, 15.11], [0.0, 2.92, 15.11], [-10.32, 2.92, 17.17], [0.0, 1.46, 17.17], [-10.32, 0.0, 17.17], [0.0, 0.0, 19.23], [-10.32, 4.38, 19.23], [0.0, 2.92, 19.23], [-10.32, 2.92, 21.3], [0.0, 1.46, 21.3], [-10.32, 0.0, 21.3], [-0.02, 0.0, 23.35], [-10.33, 4.37, 23.33], [-12.38, 2.92, 23.36], [-10.28, 2.92, 25.41], [0.0, 1.46, 25.43], [-10.34, 0.0, 25.34], [-12.27, 5.76, 27.48], [-10.27, 4.37, 27.37], [-12.31, 2.91, 27.5], [-9.89, 5.76, 53.86], [-7.38, 0.51, 53.06], [-1.45, 2.84, 52.79], [-5.0, 5.18, 52.88], [-11.17, 1.94, 52.75], [-3.29, 0.96, 52.27], [-9.68, 3.96, 52.21], [-7.63, 2.74, 51.74], [-1.47, 5.28, 51.57], [-5.67, 3.88, 50.98], [-11.94, 0.67, 50.83], [-4.02, 2.27, 50.39], [-10.1, 5.18, 50.27], [-2.05, 3.72, 49.53], [-8.1, 0.99, 49.67], [-6.3, 5.02, 48.97], [-0.11, 2.05, 48.98], [-4.4, 0.82, 48.29], [-10.6, 3.74, 48.29], [-2.39, 5.21, 47.45], [-8.58, 2.29, 47.45], [-0.58, 0.83, 46.99], [-6.78, 3.75, 46.99], [-4.87, 2.5, 46.35], [-11.06, 5.42, 46.35], [-2.96, 3.75, 45.7], [-9.15, 0.83, 45.7], [-1.15, 2.29, 45.24], [-7.35, 5.21, 45.24], [-11.53, 3.74, 44.41], [-5.33, 0.82, 44.41], [-3.42, 5.0, 43.76], [-9.61, 2.08, 43.76], [-1.5, 0.82, 43.12], [-7.7, 3.74, 43.12], [-11.87, 5.21, 42.29], [-5.68, 2.29, 42.29], [-10.07, 0.83, 41.82], [-3.88, 3.75, 41.82], [-1.96, 2.5, 41.18], [-8.16, 5.42, 41.18], [-0.06, 3.75, 40.54], [-6.25, 0.83, 40.54], [-10.64, 2.29, 40.08], [-4.45, 5.21, 40.08], [-8.62, 3.74, 39.25], [-2.43, 0.82, 39.25], [-0.52, 5.0, 38.6], [-6.71, 2.08, 38.6], [-10.99, 0.82, 37.95], [-4.79, 3.74, 37.95], [-8.97, 5.21, 37.12], [-2.78, 2.29, 37.12], [-7.17, 0.83, 36.66], [-0.97, 3.75, 36.66], [-11.45, 2.5, 36.02], [-5.26, 5.42, 36.02], [-9.54, 3.75, 35.37], [-3.35, 0.83, 35.37], [-7.74, 2.29, 34.91], [-1.55, 5.21, 34.91], [-5.72, 3.74, 34.08], [-11.92, 0.82, 34.08], [-10.02, 5.02, 33.39], [-3.77, 2.15, 33.53], [-8.05, 0.79, 32.82], [-1.65, 3.48, 32.94], [-6.04, 5.13, 31.93], [-11.99, 2.37, 31.6], [-4.18, 0.67, 31.79], [-10.13, 3.88, 31.28], [-8.12, 2.73, 31.07], [-2.08, 5.53, 31.46], [-6.3, 3.85, 29.88], [-11.93, 1.2, 29.59], [-4.61, 2.0, 29.89], [-10.03, 5.53, 29.45], [-2.2, 3.26, 29.77], [-7.03, 0.76, 29.64], [-1.97, 0.26, 29.1]], "largest_force_eV_per_A": 0.033}, "notes_on_the_results": {"warnings": ["The slab of TiCoSb carries a field, by which its levels are put 0.19 eV lower at the interface than in its middle. The values are less sure for that.", "Alone, the slab of TiCoSb has states deep in its gap, as a face that isn't fully reconstructed does. Its bare levels, the dipole and the work may therefore be far from a real surface's, and so may the line-up where the crystals hardly bond.", "MgSiAs₂'s bare levels, and so the dipole, are those of its partly filled plane, and may be far from a real surface's. So may the line-up, where the crystals hardly bond.", "The joined cell has next to no gap in r²SCAN, so the offsets depend on how the states there are filled.", "The joined cell has rearranged, moving an atom of As in MgSiAs₂ by 2.3 Å, and another search could end elsewhere.", "Alone, the slab of MgSiAs₂ has rearranged, moving an atom of Mg by 3.7 Å. Its bare levels are that slab's, and the work is measured against it.", "The joined cell is the search's own, and wasn't started again from the lower bare film, so it may not be the lowest. A lower one would have a higher work, and could have another line-up and dipole.", "The comparison with measurements had each search's own bare slabs and joined cell, so it doesn't test a work that is found this way."]}, "run_times": ["structure search with the learned potential PET-MAD and D3 (179 atoms): 488 s on 16 vCPUs (AMD EPYC).", "r²SCAN+rVV10 potentials and edges of a bulk crystal in our DFT code, 2 runs (3 to 8 atoms): 10 to 14 s each on 16 vCPUs (Intel Xeon).", "HSE06 band edges of a bulk crystal in our DFT code, 2 runs (3 to 8 atoms): 9 to 16 s each on 16 vCPUs (AMD EPYC).", "r²SCAN+rVV10 relaxation of a slab in our DFT code, 5 runs (80 to 179 atoms): 117 to 7,316 s each on 16 vCPUs (AMD EPYC, Intel Xeon).", "r²SCAN+rVV10 single point of a slab in our DFT code, 5 runs (80 to 179 atoms): 72 to 776 s each on 16 vCPUs (Intel Xeon).", "r²SCAN+rVV10 relaxation of the film that starts from the table's slab in our DFT code (80 atoms): 178 s on 16 vCPUs (Intel Xeon).", "r²SCAN+rVV10 single point of the film that starts from the table's slab in our DFT code (80 atoms): 173 s on 16 vCPUs (Intel Xeon).", "HSE06 band edges of TiCoSb, at listed points and over the zone, in our DFT code (3 atoms): 13 s on 16 vCPUs (AMD EPYC).", "HSE06 band edges of MgSiAs₂, at listed points and over the zone, in our DFT code (8 atoms): 13 s on 16 vCPUs (AMD EPYC)."]}